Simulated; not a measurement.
{"material": "amorphous La₆₅Si₃₅ oxide", "family": "silicate, aluminate and oxynitride glasses", "design": {"Al": 0, "Mg": 0, "Sr": 0, "La": 65, "Y": 0, "Sc": 0, "Ta": 0, "Ti": 0, "nitrogen": 0}, "nominal_atomic_percent": {"La": 24.3, "Si": 13.08, "O": 62.62}, "method": "One small cell of this glass, which a learned potential quenched from the melt. r²SCAN in the DFT code relaxed the atoms without spin, in a cell whose volume the potential had set, and HSE06 was run on the result. A gap lies between a cell's highest filled and lowest empty levels at Γ, so tail and defect states count. The formation energy is from the elements' crystals and O₂ and N₂ molecules, with no correction. The quench is many orders of magnitude faster than any real melt's, and the glass has no hydrogen or pores, so a deposited film may be denser or lighter. This composition may crystallise or unmix when it is really melted.", "check_against_measurements": "None of these values has been checked against measurements.", "atoms_in_the_cell": {"La": 20, "O": 50, "Si": 10}, "shows_crystalline_order": false, "formation_energy_ev_per_atom": -3.472, "r2scan_gap_ev": 4.328, "hse06_gap_ev": 5.436, "relaxation": {"converged": true, "steps": 7, "energy_change_ev": -0.132, "largest_force_left_ev_per_angstrom": 0.022}, "structure_from_the_learned_potential": {"cubic_cell_side_angstrom": 10.71, "positions_angstrom": {"La": [[2.045, 4.827, 7.279], [1.119, 8.439, 5.353], [4.551, 8.029, 6.641], [10.273, 7.569, 8.726], [1.972, 8.272, 1.113], [4.311, 9.974, 3.423], [8.783, 9.307, 0.99], [10.455, 2.397, 5.501], [8.984, 2.66, 1.616], [10.116, 6.164, 2.49], [6.911, 7.026, 3.982], [6.612, 3.268, 4.46], [4.374, 3.249, 0.563], [9.147, 4.101, 8.688], [8.124, 10.383, 4.715], [7.406, 0.621, 9.154], [3.355, 1.046, 6.6], [5.553, 7.637, 0.043], [3.322, 5.865, 3.411], [0.724, 1.432, 9.648]], "O": [[9.23, 2.057, 9.856], [5.739, 2.103, 6.692], [4.226, 7.846, 2.236], [10.472, 7.768, 0.492], [5.43, 5.182, 4.114], [0.038, 4.649, 4.451], [1.849, 10.122, 9.957], [6.326, 2.762, 2.055], [3.898, 10.007, 8.137], [3.438, 8.129, 9.954], [6.527, 4.398, 7.843], [7.651, 6.883, 1.255], [8.046, 4.398, 0.122], [10.485, 0.57, 1.586], [1.975, 10.139, 2.606], [5.817, 2.387, 9.371], [8.208, 6.321, 8.456], [9.768, 10.13, 9.019], [9.114, 6.623, 4.676], [6.598, 6.624, 6.3], [1.274, 1.89, 3.346], [5.647, 5.264, 0.909], [8.609, 2.051, 4.022], [7.517, 0.758, 0.94], [0.796, 0.466, 7.215], [8.852, 0.758, 6.91], [8.828, 4.27, 6.161], [2.966, 6.579, 5.729], [4.773, 0.803, 1.263], [3.818, 1.468, 4.303], [1.799, 8.304, 7.924], [8.403, 8.825, 3.13], [5.922, 8.959, 4.967], [2.087, 3.356, 10.46], [9.884, 9.037, 6.651], [7.906, 4.801, 2.672], [2.26, 3.14, 5.385], [3.889, 3.475, 7.953], [0.696, 5.42, 9.461], [0.001, 4.29, 1.082], [0.005, 6.141, 6.725], [0.436, 3.157, 7.724], [2.224, 5.751, 0.996], [10.637, 10.591, 4.258], [5.512, 6.748, 8.593], [6.372, 0.525, 3.363], [3.114, 9.684, 5.458], [7.068, 9.263, 10.077], [1.25, 7.309, 3.281], [3.251, 3.562, 2.786]], "Si": [[6.229, 1.141, 1.869], [7.258, 5.273, 1.211], [6.742, 6.056, 7.788], [10.046, 10.454, 7.428], [5.474, 3.125, 7.946], [9.801, 5.44, 5.541], [2.688, 2.562, 3.904], [1.273, 4.737, 0.145], [0.707, 0.381, 2.918], [2.724, 9.202, 8.947]]}}, "structure_relaxed_by_dft": {"cubic_cell_side_angstrom": 10.71, "positions_angstrom": {"La": [[2.063, 4.831, 7.304], [1.101, 8.416, 5.346], [4.543, 8.023, 6.641], [10.236, 7.575, 8.731], [1.971, 8.323, 1.109], [4.306, 9.967, 3.421], [8.765, 9.286, 0.993], [10.462, 2.383, 5.498], [8.962, 2.651, 1.607], [10.225, 6.115, 2.445], [6.98, 7.043, 4.0], [6.631, 3.334, 4.508], [4.405, 3.239, 0.588], [9.159, 4.126, 8.677], [8.105, 10.406, 4.718], [7.387, 0.603, 9.159], [3.343, 1.036, 6.584], [5.528, 7.588, 0.014], [3.352, 5.884, 3.403], [0.706, 1.46, 9.641]], "O": [[9.221, 2.072, 9.84], [5.783, 1.996, 6.745], [4.246, 7.869, 2.206], [10.478, 7.767, 0.486], [5.45, 5.23, 4.159], [0.109, 4.651, 4.469], [1.854, 10.157, 9.944], [6.361, 2.766, 2.092], [3.882, 10.004, 8.118], [3.417, 8.136, 9.933], [6.541, 4.356, 7.72], [7.612, 6.91, 1.279], [8.06, 4.442, 0.138], [10.457, 0.546, 1.62], [1.969, 10.149, 2.637], [5.839, 2.443, 9.393], [8.141, 6.317, 8.496], [9.762, 10.12, 9.024], [9.223, 6.654, 4.653], [6.614, 6.676, 6.323], [1.256, 1.898, 3.352], [5.646, 5.251, 0.975], [8.613, 2.06, 4.027], [7.511, 0.755, 0.95], [0.783, 0.462, 7.234], [8.858, 0.766, 6.929], [8.833, 4.276, 6.095], [2.935, 6.587, 5.719], [4.783, 0.868, 1.24], [3.803, 1.468, 4.294], [1.764, 8.326, 7.924], [8.394, 8.86, 3.135], [5.914, 8.961, 4.954], [2.165, 3.401, 10.374], [9.845, 9.04, 6.655], [7.93, 4.821, 2.7], [2.253, 3.118, 5.398], [3.919, 3.444, 7.878], [0.673, 5.429, 9.462], [0.034, 4.168, 1.027], [10.696, 6.091, 6.768], [0.433, 3.164, 7.749], [2.128, 5.763, 1.034], [10.632, 10.609, 4.291], [5.422, 6.612, 8.572], [6.359, 0.487, 3.341], [3.107, 9.661, 5.452], [7.041, 9.252, 10.06], [1.278, 7.334, 3.271], [3.229, 3.573, 2.793]], "Si": [[6.231, 1.158, 1.879], [7.267, 5.294, 1.246], [6.709, 6.025, 7.778], [10.034, 10.448, 7.436], [5.494, 3.086, 7.933], [9.84, 5.438, 5.522], [2.675, 2.566, 3.908], [1.285, 4.716, 0.121], [0.697, 0.379, 2.939], [2.705, 9.213, 8.936]]}}, "run_times": ["a learned potential's quench at 7 K/ps in LAMMPS, 4 melts to a run, 4 runs (396 to 404 atoms): 2,535 to 3,353 s each on 4 vCPUs (AMD EPYC, Intel Xeon).", "a learned potential's quench of 6 small cells in LAMMPS (83 atoms): 153 s on 4 vCPUs (AMD EPYC).", "r²SCAN relaxation, 6 runs (80 to 83 atoms): 34 to 58 s each on 16 vCPUs (AMD EPYC, Intel Xeon).", "r²SCAN single point, 6 runs (80 to 83 atoms): 6 to 9 s each on 16 vCPUs (AMD EPYC).", "HSE06 single point, 6 runs (80 to 83 atoms): 17 to 57 s each on 16 vCPUs (AMD EPYC, Intel Xeon)."]}